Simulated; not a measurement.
{"subject": "Diffusion of the Ir interstitial along the coincidence interface of IrAl(110) with Ta-terminated WC-type TaN(0001)", "series": ["Interstitials diffusing along the coincidence interface of IrAl(110) with Ta-terminated WC-type TaN(0001), in which the moving element changes", "Diffusion of the Ir interstitial along interfaces of IrAl (CsCl type), in which the liner or cap changes"], "method": "Plane-wave PAW r²SCAN, at a cutoff of 570 eV, with no spin–orbit coupling, zero-point energy, tunnelling or entropy. The periodic cell has 220 sites and one defect, 9.9 Å from its images. Its size is fixed, as are the atoms at its second interface, 13.0 Å away through the IrAl and 11.1 Å on the other side. The perfect crystal's cell has 128 sites, and meshes that are about as dense. The perfect crystal's lowest form was also relaxed in r²SCAN in a cell of 432 sites. That changes its lowest energy by -0.48 eV in r²SCAN, and the segregation energies count from there. PBEsol and RPBE take r²SCAN's change. The perfect crystal's barriers are still the smaller cell's. A learned potential proposed the defect's forms and the hops between them, some of several atoms at once, from 4.5 Å into the IrAl, where heights are negative, to 1.0 Å beyond the interface. An optimiser of ours then relaxed on r²SCAN's forces the forms that might be lowest, and the forms and saddles of the lowest routes, aiming at 0.03 eV/Å, on 4 k-points and with a Gaussian smearing of 0.25 eV. Those runs had no spin. Each relaxed hop was traced from end to end, in steps that move no atom by more than about 1 Å, so a short one may have no points but its ends and its top. No frequencies were calculated. Each energy is a single point on 21 k-points, with a search for lower electronic states, extrapolated from a smearing of 0.15 eV. There the program solves a few k-points and interpolates to the rest, and the search's trials take a coarser mesh. The other methods are such single points on r²SCAN's deciding structures, on 21 k-points, scaled to their own volume of IrAl: PBEsol (480 eV, lengths × 0.9984) and RPBE (480 eV, lengths × 1.0128). Lengths, charges and moments are r²SCAN's. A route is a chain of hops that carries the defect on without end, at least partly along the named direction, and its migration barrier is its highest point over that defect's lowest form. Forms with Ir on the other element's site, beside an extra atom of that, were sought too, and a barrier counts from one if it's lowest. Hops to them weren't sought systematically, though any that turned up count, and that atom wasn't followed away. The clean interface has the crystal's composition, and a strongly bound defect may mean that a real one doesn't. Each migration barrier counts from the lowest state in its own cell, so where the interface binds the mover it can have a higher one than the crystal and still carry more.", "known_errors": "In random cases without a gap, a second search, twice as hard and on another potential, changed the easiest direction's value by 0.03 eV on average (2% of the mean value), and by over 0.1 eV in 4 of 32, and the other direction's by 0.02 eV on average (1% of the mean value), and by over 0.1 eV in 3 of 32. In tests, mostly of metals' grain boundaries, a new search in a cell of about twice the area changed the easiest direction's value by 0.15 eV on average (8% of the mean value), and by over 0.1 eV in 7 of 12, and the other direction's by 0.13 eV on average (6% of the mean value), and by over 0.1 eV in 3 of 11. One ordered boundary or interface at 0 K isn't a real one, which is more disordered and has many routes. Perfect IrAl is barely stable against vacancies, and in r²SCAN slightly unstable. ", "lab_check": "This sort missed its lab check, of activation energies along wires' interfaces. Differences between liners or caps were off by 0.39 eV, or 128% of their measured size. Real liners and caps are often amorphous, and ours are crystals.", "clean_interface": {"method": "r²SCAN", "surface_cells_of_wire_and_partner": [9, 16], "angle_between_their_shortest_lattice_vectors_deg": 5.9, "wire_strain_percent": 0, "partner_principal_strains_percent": [-0.4, -4.2], "wire_thickness_A": 13.0, "partner_thickness_A": 11.1, "wire_atoms_in_a_full_layer": 18, "wire_atoms_added_at_the_interface": 0, "wires_outer_layers": [{"atoms": 18, "spacing_from_the_partners_first_layer_A": 2.38}], "pairs_across_the_interface": {"Al-N": {"shortest_A": 3.87}, "Al-Ta": {"shortest_A": 2.74, "within_3.49_A": {"pairs_per_nm2": 24.5, "mean_A": 2.96}}, "Ir-N": {"shortest_A": 3.82}, "Ir-Ta": {"shortest_A": 2.73, "within_3.73_A": {"pairs_per_nm2": 27.2, "mean_A": 3.01}}}, "work_of_separation_J_m2": 4.76, "work_of_parting_one_layer_within_the_wire_J_m2": 3.9, "found_by": "learned potentials' searches over translations and the number of the wire's formula units, with the lowest forms relaxed in r²SCAN. The orientation and termination were chosen, and the interface was kept sharp."}, "doubts": ["Some of these results are doubtful; see the notes after them."], "in_the_perfect_crystal": [{"defect": "the Ir interstitial", "searched": {"PET-MAD": {"starts": 64, "forms": 1, "paths": 83}, "r²SCAN": {"forms": 1, "paths": 2}}, "forms": [{"form": "A", "atoms_between_sites": ["Ir", "Ir"], "Ir_atom_farthest_off_a_site": {"neighbours_A": {"Al": [2.23, 2.23], "Ir": [2.26]}, "next_atom_beyond_those_A": 2.52, "Voronoi_volume_A3": 12.3, "from_the_nearest_Ir_site_A": 1.13, "Bader_charge_e": -1.79}, "host_atoms_well_off_their_sites": 2, "over_the_lowest_form_eV": {"r²SCAN": 0.0}}], "main_hops": [{"hop": 1, "between_forms": ["A", "A"], "atoms_that_move_A": [["Ir", 1.4], ["Ir", 0.97], ["Ir", 0.97]], "Ir_at_the_top": {"neighbours_A": {"Al": [2.17, 2.17, 2.76, 2.76], "Ir": [2.32, 2.32, 2.73, 2.73]}, "next_atom_beyond_those_A": 3.34, "Voronoi_volume_A3": 12.5, "Bader_charge_e": -1.47}}], "lowest_route_in_any_direction": {"hops_in_a_repeat": 2, "repeat_A": 4.23, "highest_hop": 1}}], "at_the_interface": [{"defect": "the Ir interstitial", "searched": {"PET-MAD": {"starts": 390, "forms": 56, "paths": 431}, "r²SCAN": {"forms": 12, "paths": 5, "further_tops_looked_at": 4}}, "forms": [{"form": "A", "atoms_between_sites": ["Ir"], "Ir_atom_farthest_off_a_site": {"height_A": -0.57, "neighbours_A": {"Al": [2.25, 2.26], "Ta": [2.45, 2.45], "Ir": [2.46, 2.51]}, "next_atom_beyond_those_A": 2.79, "Voronoi_volume_A3": 12.5, "from_the_nearest_Ir_site_A": 2.16, "Bader_charge_e": -2.15}, "host_atoms_well_off_their_sites": 1, "over_the_lowest_form_eV": {"r²SCAN": 0.0}}, {"form": "B", "antisites": ["Ir on Al"], "atoms_between_sites": ["Al", "Al"], "Ir_atom_farthest_off_a_site": {"height_A": -0.8, "neighbours_A": {"Al": [2.29, 2.58], "Ir": [2.52, 2.56, 2.77, 3.01], "Ta": [2.58, 2.65, 2.7]}, "next_atom_beyond_those_A": 3.06, "Voronoi_volume_A3": 14.0, "from_the_nearest_Ir_site_A": 2.41}, "host_atoms_well_off_their_sites": 3, "over_the_lowest_form_eV": {"r²SCAN": 0.31}}, {"form": "C", "antisites": ["Ir on Al"], "atoms_between_sites": ["Al", "Al"], "Ir_atom_farthest_off_a_site": {"height_A": -0.81, "neighbours_A": {"Al": [2.34, 2.69], "Ir": [2.55, 2.58, 2.84, 2.87, 2.94], "Ta": [2.61, 2.64, 2.66]}, "next_atom_beyond_those_A": 3.14, "Voronoi_volume_A3": 14.2, "from_the_nearest_Ir_site_A": 2.41}, "host_atoms_well_off_their_sites": 2, "over_the_lowest_form_eV": {"r²SCAN": 0.49}}, {"form": "D", "antisites": ["Ir on Al"], "atoms_between_sites": ["Al", "Ir"], "Ir_atom_farthest_off_a_site": {"height_A": -0.93, "neighbours_A": {"Al": [2.3, 2.95, 3.04, 3.06, 3.15], "Ir": [2.64, 2.66, 2.85, 2.9, 2.91, 3.02], "Ta": [2.67, 2.68, 2.86]}, "next_atom_beyond_those_A": 3.65, "Voronoi_volume_A3": 14.8, "from_the_nearest_Ir_site_A": 2.53, "Bader_charge_e": -1.1}, "host_atoms_well_off_their_sites": 2, "over_the_lowest_form_eV": {"r²SCAN": 0.67}}, {"form": "E", "atoms_between_sites": ["Ir", "Ir"], "Ir_atom_farthest_off_a_site": {"height_A": -0.61, "neighbours_A": {"Al": [2.26, 2.65, 2.76], "Ir": [2.29, 2.49], "Ta": [2.42, 2.55, 2.85]}, "next_atom_beyond_those_A": 2.91, "Voronoi_volume_A3": 13.0, "from_the_nearest_Ir_site_A": 1.16, "Bader_charge_e": -2.09}, "host_atoms_well_off_their_sites": 2, "over_the_lowest_form_eV": {"r²SCAN": 0.98}}, {"form": "F", "atoms_between_sites": ["Ir"], "Ir_atom_farthest_off_a_site": {"height_A": -0.44, "neighbours_A": {"Ir": [2.33, 2.35], "Al": [2.35, 2.51], "Ta": [2.4, 2.41]}, "next_atom_beyond_those_A": 2.78, "Voronoi_volume_A3": 12.4, "from_the_nearest_Ir_site_A": 1.69, "Bader_charge_e": -2.23}, "host_atoms_well_off_their_sites": 1, "over_the_lowest_form_eV": {"r²SCAN": 1.0}}, {"form": "G", "atoms_between_sites": ["Ir"], "Ir_atom_farthest_off_a_site": {"height_A": -0.44, "neighbours_A": {"Ir": [2.34, 2.35], "Al": [2.35, 2.51], "Ta": [2.4, 2.41]}, "next_atom_beyond_those_A": 2.78, "Voronoi_volume_A3": 12.4, "from_the_nearest_Ir_site_A": 1.69, "Bader_charge_e": -2.23}, "host_atoms_well_off_their_sites": 1, "over_the_lowest_form_eV": {"r²SCAN": 1.0}}, {"form": "H", "antisites": ["Ir on Al"], "atoms_between_sites": ["Al", "Al"], "Ir_atom_farthest_off_a_site": {"height_A": -0.82, "neighbours_A": {"Al": [2.5, 2.9], "Ta": [2.56, 2.66, 2.69], "Ir": [2.57, 2.61, 2.72, 2.77, 2.94, 2.99]}, "next_atom_beyond_those_A": 3.22, "Voronoi_volume_A3": 14.4, "from_the_nearest_Ir_site_A": 2.41}, "host_atoms_well_off_their_sites": 3, "over_the_lowest_form_eV": {"r²SCAN": 1.03}}, {"form": "I", "atoms_between_sites": ["Ir", "Ir"], "Ir_atom_farthest_off_a_site": {"height_A": -0.62, "neighbours_A": {"Al": [2.25, 2.72, 2.75, 2.83], "Ir": [2.3, 2.6], "Ta": [2.45, 2.57, 2.72]}, "next_atom_beyond_those_A": 3.34, "Voronoi_volume_A3": 13.2, "from_the_nearest_Ir_site_A": 1.25}, "host_atoms_well_off_their_sites": 2, "over_the_lowest_form_eV": {"r²SCAN": 1.06}}], "main_hops": [{"hop": 1, "between_forms": ["I", "A"], "atoms_that_move_A": [["Ir", 2.02], ["Ir", 1.24]], "Ir_at_the_top": {"height_A": -1.57, "neighbours_A": {"Al": [2.21, 2.34, 2.68], "Ir": [2.34, 2.49, 2.67]}, "next_atom_beyond_those_A": 2.96, "Voronoi_volume_A3": 13.9}, "top_over_its_two_ends_eV": {"r²SCAN": [0.06, 1.12]}, "top_over_the_lowest_form_eV": {"r²SCAN": 1.12}}, {"hop": 2, "between_forms": ["A", "C"], "atoms_that_move_A": [["Ir", 2.5], ["Ir", 2.38], ["Al", 2.15], ["Al", 1.65], ["Al", 1.35]], "Ir_at_the_top": {"height_A": -0.86, "neighbours_A": {"Al": [2.18, 2.37], "Ir": [2.38], "Ta": [2.42]}, "next_atom_beyond_those_A": 2.73, "Voronoi_volume_A3": 13.8}, "top_over_its_two_ends_eV": {"r²SCAN": [1.47, 0.98]}, "top_over_the_lowest_form_eV": {"r²SCAN": 1.47}}, {"hop": 3, "between_forms": ["I", "G"], "atoms_that_move_A": [["Ir", 1.71], ["Ir", 1.36], ["Ir", 0.95]], "Ir_at_the_top": {"height_A": -0.71, "neighbours_A": {"Al": [2.29, 2.5, 2.62], "Ir": [2.33, 2.45], "Ta": [2.51, 2.55]}, "next_atom_beyond_those_A": 3.06, "Voronoi_volume_A3": 13.3, "Bader_charge_e": -2.13}, "top_over_its_two_ends_eV": {"r²SCAN": [0.52, 0.59]}, "top_over_the_lowest_form_eV": {"r²SCAN": 1.58}}, {"hop": 4, "between_forms": ["F", "C"], "atoms_that_move_A": [["Ir", 2.45], ["Al", 2.25], ["Ir", 1.7], ["Al", 1.5]], "Ir_at_the_top": {"height_A": -1.47, "neighbours_A": {"Al": [2.19, 2.37, 2.66], "Ir": [2.33, 2.51, 2.64]}, "next_atom_beyond_those_A": 3.01, "Voronoi_volume_A3": 13.8}, "top_over_its_two_ends_eV": {"r²SCAN": [0.74, 1.25]}, "top_over_the_lowest_form_eV": {"r²SCAN": 1.74}}], "lowest_route_along_[001]": {"hops_in_a_repeat": 5, "repeat_A": {"[001]": 8.98, "[1-10]": 4.23}, "highest_hop": 4, "migration_barrier_eV": {"r²SCAN": 1.74, "PBEsol": 1.53, "RPBE": 1.46}}, "lowest_route_along_[1-10]": {"hops_in_a_repeat": 5, "repeat_A": {"[001]": 8.98, "[1-10]": 4.23}, "highest_hop": 4, "migration_barrier_eV": {"r²SCAN": 1.74, "PBEsol": 1.53, "RPBE": 1.46}}}], "result": {"along [001]": {"migration_barrier_eV": {"r²SCAN": 1.74, "PBEsol": 1.53, "RPBE": 1.46}}, "along [1-10]": {"migration_barrier_eV": {"r²SCAN": 1.74, "PBEsol": 1.53, "RPBE": 1.46}}, "segregation_energy_eV_negative_if_bound": {"r²SCAN": -3.41, "PBEsol": -3.24, "RPBE": -2.94}, "easiest_top_over_the_lowest_state_in_the_perfect_crystal_eV": {"r²SCAN": -1.67, "PBEsol": -1.71, "RPBE": -1.48}, "easiest_direction_less_the_perfect_crystal_eV": {"r²SCAN": 1.08, "PBEsol": 0.91, "RPBE": 0.89}, "with_the_segregation_energy_counted": {"about": "That difference plus the segregation energy is the change in the activation energy of the flux that this defect carries, while it's dilute and in equilibrium with the perfect crystal. A strongly bound one soon fills its sites, and then gains less. Another defect may carry more.", "easiest_direction_less_the_perfect_crystal_eV": {"r²SCAN": -2.33, "PBEsol": -2.33, "RPBE": -2.05}, "agreement": "The methods agree on the sign. In r²SCAN, PBEsol and RPBE that flux has a lower activation energy along the interface. They span 0.28 eV, or 12% of the largest."}, "log10_rates": {"about": "The common logarithm of (kT/h) exp(−E/kT), per second, with that migration barrier as E. The prefactor is assumed, and entropies and correlation are left out, so it may be off by a few powers of ten. It's for a defect that is already there.", "at_100_C": {"easiest direction": {"r²SCAN": -10.6, "PBEsol": -7.8, "RPBE": -6.8, "spread": 3.8}, "perfect crystal": {"r²SCAN": 4.1, "PBEsol": 4.7, "RPBE": 5.2, "spread": 1.1}}, "at_400_C": {"easiest direction": {"r²SCAN": 0.1, "PBEsol": 1.7, "RPBE": 2.2, "spread": 2.1}, "perfect crystal": {"r²SCAN": 8.3, "PBEsol": 8.6, "RPBE": 8.9, "spread": 0.6}}}}, "structures": {"of": "the Ir interstitial, at the interface, relaxed in r²SCAN", "cell_A": [[8.9807, 4.2335, 0.0], [-8.9807, 8.4671, 0.0], [-0.5475, 1.3397, 24.128]], "interface_at_z_A": 12.06, "symbols": "Al Al Al Al Al Al Al Al Al N N N N N N N N N N N N N N N N Ta Ta Ta Ta Ta Ta Ta Ta Ta Ta Ta Ta Ta Ta Ta Ta Ir Ir Ir Ir Ir Ir Ir Ir Ir Al Al Al Al Al Al Al Al Al Al Al Al Al Al Al Al Al Al Al Al Al Al Al Al Al Al Al Al Al Al Al Al Al Al Al Al Al Al Al Al Al Al Al Al Al Ta Ta Ta Ta Ta Ta Ta Ta Ta Ta Ta Ta Ta Ta Ta Ta N N N N N N N N N N N N N N N N Ta Ta Ta Ta Ta Ta Ta Ta Ta Ta Ta Ta Ta Ta Ta Ta N N N N N N N N N N N N N N N N Ta Ta Ta Ta Ta Ta Ta Ta Ta Ta Ta Ta Ta Ta Ta Ta Ir Ir Ir Ir Ir Ir Ir Ir Ir Ir Ir Ir Ir Ir Ir Ir Ir Ir Ir Ir Ir Ir Ir Ir Ir Ir Ir Ir Ir Ir Ir Ir Ir Ir Ir Ir Ir Ir Ir Ir Ir Ir Ir Ir Ir Ir", "lowest_form_A": [[3.87, 2.61, 0.28], [-2.27, 6.85, 0.22], [-2.15, 11.09, 0.26], [0.87, 2.57, 0.29], [0.72, 6.83, 0.22], [0.79, 11.09, 0.25], [3.76, 6.8, 0.23], [-5.24, 6.85, 0.24], [-2.18, 2.55, 0.26], [-1.95, 5.71, 20.5], [-3.05, 8.35, 20.5], [1.94, 2.75, 20.56], [0.83, 5.42, 20.51], [-0.24, 8.09, 20.49], [-1.38, 10.71, 20.54], [-4.21, 10.96, 20.55], [3.62, 5.14, 20.52], [2.54, 7.82, 20.5], [1.43, 10.46, 20.53], [6.43, 4.88, 20.53], [5.32, 7.54, 20.53], [-4.74, 5.98, 20.51], [-5.87, 8.61, 20.51], [0.28, 13.1, 20.53], [-0.87, 3.03, 20.56], [-3.43, 4.99, 21.98], [-4.5, 7.65, 21.97], [0.4, 1.99, 22.04], [-0.69, 4.71, 21.98], [-1.68, 7.38, 21.95], [-2.86, 9.98, 22.02], [-5.72, 10.21, 22.03], [2.09, 4.4, 21.99], [1.09, 7.09, 21.97], [-0.03, 9.74, 22.0], [4.91, 4.15, 22.01], [3.82, 6.78, 22.0], [2.78, 9.49, 21.99], [-7.35, 7.91, 21.99], [-1.23, 12.38, 22.0], [6.56, 6.49, 22.03], [-6.64, 8.97, 0.27], [-3.8, 4.73, 0.18], [-3.69, 8.99, 0.25], [8.36, 4.71, 0.3], [-0.78, 4.68, 0.17], [-0.74, 9.01, 0.24], [2.31, 4.66, 0.25], [2.21, 8.99, 0.21], [5.35, 4.68, 0.31], [3.79, 4.69, 2.35], [-2.2, 8.93, 2.37], [6.8, 4.69, 2.38], [0.77, 4.69, 2.3], [0.77, 8.93, 2.34], [-8.17, 8.93, 2.4], [3.76, 8.92, 2.31], [-5.18, 8.93, 2.39], [-2.23, 4.68, 2.29], [3.78, 6.8, 4.45], [-2.2, 11.03, 4.52], [-2.21, 2.57, 4.46], [0.78, 6.8, 4.45], [0.79, 11.03, 4.51], [0.79, 2.57, 4.49], [-5.2, 6.8, 4.49], [3.79, 2.57, 4.51], [-2.22, 6.8, 4.47], [3.79, 8.91, 6.57], [6.76, 4.68, 6.61], [-2.21, 4.67, 6.56], [0.81, 8.91, 6.57], [-8.22, 8.91, 6.6], [0.78, 4.68, 6.56], [-5.19, 8.91, 6.64], [3.77, 4.68, 6.59], [-2.22, 8.91, 6.62], [-5.2, 6.79, 8.77], [-2.22, 2.56, 8.7], [-2.18, 6.78, 8.69], [0.76, 11.01, 8.77], [0.76, 2.56, 8.72], [0.81, 6.78, 8.67], [3.74, 2.55, 8.76], [3.79, 6.79, 8.69], [-2.24, 11.01, 8.8], [-5.92, 8.9, 10.93], [-2.13, 4.62, 10.84], [-1.57, 8.88, 10.88], [-8.43, 8.96, 10.9], [0.78, 4.7, 10.86], [0.95, 8.82, 10.86], [3.71, 4.76, 10.86], [3.84, 8.87, 10.82], [6.7, 4.74, 10.89], [-3.52, 4.95, 13.24], [-4.66, 7.54, 13.34], [0.54, 2.08, 13.25], [-0.67, 4.72, 13.24], [-1.86, 7.31, 13.23], [-2.79, 10.12, 13.35], [-5.64, 10.32, 13.27], [2.18, 4.48, 13.26], [0.95, 7.02, 13.2], [-0.09, 9.79, 13.28], [5.05, 4.24, 13.27], [3.81, 6.78, 13.22], [2.64, 9.44, 13.27], [-7.35, 7.91, 13.31], [-1.12, 12.44, 13.31], [6.68, 6.55, 13.24], [-1.99, 5.69, 14.72], [-3.1, 8.35, 14.74], [2.0, 2.8, 14.72], [0.84, 5.43, 14.72], [-0.3, 8.07, 14.69], [-1.35, 10.76, 14.81], [-4.17, 11.03, 14.76], [3.67, 5.17, 14.73], [2.5, 7.79, 14.7], [1.41, 10.46, 14.76], [6.49, 4.92, 14.76], [5.33, 7.53, 14.7], [-4.79, 5.92, 14.76], [-5.88, 8.62, 14.78], [-8.66, 8.9, 14.77], [-0.82, 3.05, 14.71], [-3.46, 4.97, 16.16], [-4.58, 7.63, 16.2], [0.49, 2.09, 16.18], [-0.65, 4.72, 16.16], [-1.78, 7.36, 16.16], [-2.88, 10.02, 16.2], [-5.69, 10.29, 16.19], [2.16, 4.46, 16.17], [1.03, 7.09, 16.15], [-0.08, 9.75, 16.19], [4.97, 4.2, 16.19], [3.84, 6.83, 16.16], [2.72, 9.47, 16.18], [-7.38, 7.9, 16.2], [-1.19, 12.41, 16.21], [6.65, 6.58, 16.17], [-1.96, 5.69, 17.61], [-3.08, 8.34, 17.63], [1.97, 2.78, 17.64], [0.84, 5.42, 17.62], [-0.27, 8.07, 17.61], [-1.39, 10.73, 17.65], [-4.2, 10.99, 17.65], [3.65, 5.16, 17.63], [2.53, 7.8, 17.62], [1.41, 10.46, 17.64], [6.46, 4.9, 17.65], [5.33, 7.54, 17.62], [-4.76, 5.95, 17.63], [-5.88, 8.61, 17.64], [-8.69, 8.88, 17.65], [-0.84, 3.05, 17.63], [-3.45, 4.98, 19.08], [-4.57, 7.63, 19.08], [0.47, 2.07, 19.1], [-0.65, 4.71, 19.08], [-1.76, 7.36, 19.06], [-2.88, 10.01, 19.1], [-5.7, 10.27, 19.1], [2.15, 4.44, 19.09], [1.04, 7.1, 19.06], [-0.08, 9.75, 19.09], [4.96, 4.18, 19.1], [3.84, 6.83, 19.08], [2.73, 9.48, 19.08], [-7.38, 7.9, 19.1], [-1.21, 12.39, 19.1], [6.64, 6.56, 19.09], [2.31, 2.56, 2.42], [-3.72, 6.82, 2.38], [-3.68, 11.04, 2.44], [-0.7, 2.57, 2.39], [-0.73, 6.81, 2.36], [-0.7, 11.05, 2.44], [2.26, 6.81, 2.36], [-6.7, 6.82, 2.41], [5.27, 6.81, 2.37], [2.28, 4.68, 4.47], [-3.7, 8.91, 4.51], [5.28, 4.68, 4.49], [-0.72, 4.68, 4.45], [-0.71, 8.91, 4.49], [8.27, 4.68, 4.51], [2.28, 8.92, 4.47], [-6.69, 8.92, 4.52], [-3.71, 4.68, 4.45], [2.28, 6.79, 6.55], [-3.71, 11.03, 6.62], [5.27, 6.79, 6.55], [-0.71, 6.79, 6.55], [-0.72, 11.02, 6.62], [-0.72, 2.56, 6.57], [-6.7, 6.79, 6.61], [2.28, 2.56, 6.6], [-3.71, 6.79, 6.58], [2.3, 8.88, 8.66], [5.25, 4.7, 8.69], [-3.69, 4.62, 8.63], [-0.66, 8.89, 8.64], [8.23, 4.69, 8.7], [-0.7, 4.66, 8.63], [-6.77, 8.9, 8.68], [2.27, 4.69, 8.66], [-3.71, 8.91, 8.71], [-6.74, 6.67, 10.85], [5.28, 6.82, 10.86], [-3.59, 6.52, 10.73], [-0.76, 11.11, 10.88], [-0.76, 2.62, 10.86], [-0.61, 6.69, 10.77], [2.16, 2.69, 10.87], [2.34, 6.79, 10.83], [-3.85, 11.28, 10.86], [-3.73, 8.85, 11.49]], "top_of_the_easiest_route_A": [[3.87, 2.61, 0.28], [-2.27, 6.85, 0.22], [-2.15, 11.09, 0.26], [0.87, 2.57, 0.29], [0.72, 6.83, 0.22], [0.79, 11.09, 0.25], [3.76, 6.8, 0.23], [-5.24, 6.85, 0.24], [-2.18, 2.55, 0.26], [-1.95, 5.71, 20.5], [-3.05, 8.35, 20.5], [1.94, 2.75, 20.56], [0.83, 5.42, 20.51], [-0.24, 8.09, 20.49], [-1.38, 10.71, 20.54], [-4.21, 10.96, 20.55], [3.62, 5.14, 20.52], [2.54, 7.82, 20.5], [1.43, 10.46, 20.53], [6.43, 4.88, 20.53], [5.32, 7.54, 20.53], [-4.74, 5.98, 20.51], [-5.87, 8.61, 20.51], [0.28, 13.1, 20.53], [-0.87, 3.03, 20.56], [-3.43, 4.99, 21.98], [-4.5, 7.65, 21.97], [0.4, 1.99, 22.04], [-0.69, 4.71, 21.98], [-1.68, 7.38, 21.95], [-2.86, 9.98, 22.02], [-5.72, 10.21, 22.03], [2.09, 4.4, 21.99], [1.09, 7.09, 21.97], [-0.03, 9.74, 22.0], [4.91, 4.15, 22.01], [3.82, 6.78, 22.0], [2.78, 9.49, 21.99], [-7.35, 7.91, 21.99], [-1.23, 12.38, 22.0], [6.56, 6.49, 22.03], [-6.64, 8.97, 0.27], [-3.8, 4.73, 0.18], [-3.69, 8.99, 0.25], [8.36, 4.71, 0.3], [-0.78, 4.68, 0.17], [-0.74, 9.01, 0.24], [2.31, 4.66, 0.25], [2.21, 8.99, 0.21], [5.35, 4.68, 0.31], [3.81, 4.74, 2.34], [-2.18, 8.98, 2.36], [6.82, 4.74, 2.38], [0.8, 4.73, 2.3], [0.8, 8.98, 2.34], [-8.14, 8.98, 2.4], [3.78, 8.97, 2.31], [-5.16, 8.98, 2.38], [-2.21, 4.73, 2.29], [3.83, 6.89, 4.45], [-2.16, 11.12, 4.51], [-2.16, 2.66, 4.46], [0.83, 6.88, 4.45], [0.84, 11.12, 4.49], [0.85, 2.66, 4.5], [-5.15, 6.88, 4.47], [3.83, 2.66, 4.51], [-2.16, 6.88, 4.45], [3.86, 9.02, 6.55], [6.85, 4.81, 6.59], [-2.13, 4.8, 6.55], [0.86, 9.02, 6.58], [-8.14, 9.03, 6.62], [0.86, 4.8, 6.57], [-5.11, 9.03, 6.61], [3.84, 4.81, 6.56], [-2.15, 9.02, 6.61], [-5.09, 6.89, 8.69], [-2.09, 2.74, 8.75], [-2.11, 6.95, 8.69], [0.91, 11.15, 8.71], [0.86, 2.73, 8.75], [0.9, 6.94, 8.68], [3.88, 2.73, 8.84], [3.9, 6.96, 8.69], [-2.06, 11.08, 8.64], [-5.27, 8.72, 10.73], [-2.14, 4.94, 10.83], [-2.07, 9.14, 10.87], [-7.88, 9.02, 10.83], [0.94, 5.03, 10.85], [0.96, 9.0, 10.84], [3.83, 4.85, 10.86], [4.01, 9.03, 10.84], [7.68, 5.29, 11.24], [-3.52, 4.93, 13.26], [-4.68, 7.53, 13.23], [0.47, 2.02, 13.25], [-0.65, 4.7, 13.24], [-1.88, 7.24, 13.22], [-2.91, 9.93, 13.4], [-5.77, 10.19, 13.34], [2.19, 4.42, 13.27], [0.98, 6.99, 13.22], [-0.18, 9.67, 13.26], [4.99, 4.13, 13.32], [3.84, 6.74, 13.23], [2.64, 9.4, 13.24], [-7.43, 7.81, 13.28], [-1.22, 12.28, 13.35], [6.64, 6.55, 13.3], [-2.0, 5.65, 14.73], [-3.14, 8.27, 14.75], [1.94, 2.76, 14.75], [0.83, 5.39, 14.73], [-0.32, 8.0, 14.7], [-1.42, 10.67, 14.81], [-4.24, 10.95, 14.79], [3.65, 5.12, 14.75], [2.5, 7.75, 14.69], [1.36, 10.39, 14.73], [6.45, 4.86, 14.78], [5.31, 7.5, 14.73], [-4.82, 5.91, 14.72], [-5.94, 8.55, 14.77], [-8.73, 8.83, 14.76], [-0.85, 3.02, 14.73], [-3.48, 4.94, 16.16], [-4.61, 7.58, 16.18], [0.45, 2.04, 16.19], [-0.67, 4.68, 16.17], [-1.8, 7.32, 16.16], [-2.92, 9.97, 16.22], [-5.73, 10.24, 16.21], [2.14, 4.42, 16.18], [1.01, 7.06, 16.16], [-0.11, 9.7, 16.18], [4.94, 4.16, 16.21], [3.82, 6.8, 16.17], [2.69, 9.44, 16.16], [-7.41, 7.85, 16.19], [-1.23, 12.36, 16.22], [6.63, 6.54, 16.19], [-1.98, 5.66, 17.62], [-3.1, 8.31, 17.63], [1.94, 2.76, 17.65], [0.83, 5.4, 17.63], [-0.29, 8.04, 17.62], [-1.41, 10.69, 17.65], [-4.22, 10.96, 17.66], [3.63, 5.14, 17.64], [2.52, 7.78, 17.62], [1.4, 10.43, 17.63], [6.44, 4.88, 17.66], [5.32, 7.52, 17.63], [-4.78, 5.93, 17.62], [-5.91, 8.57, 17.64], [-8.71, 8.84, 17.65], [-0.86, 3.02, 17.64], [-3.46, 4.97, 19.08], [-4.58, 7.62, 19.08], [0.46, 2.05, 19.1], [-0.66, 4.7, 19.08], [-1.77, 7.35, 19.06], [-2.9, 9.99, 19.1], [-5.71, 10.26, 19.1], [2.14, 4.43, 19.09], [1.03, 7.08, 19.07], [-0.08, 9.73, 19.09], [4.95, 4.17, 19.11], [3.83, 6.82, 19.08], [2.72, 9.47, 19.08], [-7.39, 7.88, 19.09], [-1.22, 12.37, 19.11], [6.63, 6.55, 19.1], [2.33, 2.61, 2.42], [-3.69, 6.87, 2.37], [-3.65, 11.09, 2.44], [-0.67, 2.62, 2.39], [-0.7, 6.85, 2.35], [-0.67, 11.1, 2.43], [2.29, 6.85, 2.35], [-6.67, 6.87, 2.4], [5.3, 6.85, 2.37], [2.33, 4.77, 4.46], [-3.65, 9.0, 4.5], [5.33, 4.77, 4.48], [-0.66, 4.77, 4.45], [-0.66, 9.0, 4.48], [8.33, 4.78, 4.51], [2.33, 9.0, 4.46], [-6.64, 9.0, 4.52], [-3.66, 4.78, 4.43], [2.35, 6.91, 6.55], [-3.64, 11.15, 6.61], [5.35, 6.94, 6.52], [-0.64, 6.92, 6.55], [-0.63, 11.14, 6.59], [-0.64, 2.69, 6.59], [-6.62, 6.9, 6.58], [2.36, 2.68, 6.61], [-3.63, 6.9, 6.56], [2.4, 9.02, 8.64], [5.34, 4.95, 8.57], [-3.59, 4.81, 8.62], [-0.6, 9.03, 8.68], [8.35, 4.84, 8.74], [-0.61, 4.88, 8.64], [-6.62, 9.04, 8.66], [2.38, 4.84, 8.68], [-3.64, 9.04, 8.73], [-6.52, 6.75, 10.8], [5.42, 6.96, 10.89], [-3.52, 6.92, 10.82], [-0.36, 11.13, 10.87], [-0.58, 3.14, 10.86], [-0.56, 7.02, 10.84], [2.19, 2.85, 10.92], [2.45, 7.0, 10.84], [-4.23, 10.64, 11.39], [-2.74, 12.23, 10.59]]}, "notes_on_the_results": {"doubts": ["For the Ir interstitial, at the interface: its route along [001] passes a form with an atom on another element's site, and such routes weren't sought systematically.", "For the Ir interstitial, at the interface: its route along [1-10] passes a form with an atom on another element's site, and such routes weren't sought systematically.", "For the Ir interstitial, at the interface: its highest hop along [001] moves 4 atoms at once, by 7.9 Å in all, in a cell only 9.9 Å wide, so its barrier may depend on that width.", "For the Ir interstitial, at the interface: its highest hop along [1-10] moves 4 atoms at once, by 7.9 Å in all, in a cell only 9.9 Å wide, so its barrier may depend on that width."]}, "run_times": ["search for forms and paths on the learned potential PET-MAD (221 atoms): 10,147 s on 16 vCPUs (Intel Xeon).", "r²SCAN relaxations of forms, paths and saddles in the DFT code, 15 runs (221 atoms): 40 to 5,396 s each on 16 vCPUs (AMD EPYC, Intel Xeon).", "search for forms and paths on the learned potential PET-MAD, 8 runs (129 to 221 atoms): 4 to 2,996 s each on 8 vCPUs (AMD EPYC, Intel Xeon).", "r²SCAN single point, with a search for lower electronic states, in the DFT code, 16 runs (129 to 221 atoms): 42 to 83 s each on one H200.", "PBEsol stresses of the perfect crystal, for its lattice, in the DFT code (2 atoms): 8 s on 16 vCPUs (AMD EPYC).", "PBEsol single point, with a search for lower electronic states, in the DFT code, 6 runs (128 to 221 atoms): 20 to 36 s each on one H200.", "RPBE stresses of the perfect crystal, for its lattice, in the DFT code (2 atoms): 8 s on 16 vCPUs (AMD EPYC).", "RPBE single point, with a search for lower electronic states, in the DFT code, 6 runs (128 to 221 atoms): 24 to 39 s each on one H200.", "r²SCAN relaxations of forms, paths and saddles in the DFT code, 3 runs (129 atoms): 446 to 533 s each on 8 vCPUs (AMD EPYC).", "r²SCAN single point, with a search for lower electronic states, in the DFT code (128 atoms): 322 s on 16 vCPUs (AMD EPYC).", "r²SCAN relaxation (129 atoms): 215 s on 8 vCPUs (Intel Xeon).", "r²SCAN single point, with a search for lower electronic states, in the DFT code, 3 runs (129 to 433 atoms): 47 to 111 s each on one H100.", "r²SCAN relaxation (433 atoms): 25 s on one H100."]}